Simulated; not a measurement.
{"series": "Local modes of S_O–H_i in α-quartz SiO₂, by charge", "what_changes": "the charge", "about": "These values are gathered from the members' own records, and the series may have further members that aren't given here. A pair of members is compared in the methods that have both. The methods disagree on it if two put it in opposite orders, each by more than any stated margin, and it's otherwise too close to tell if one is within that margin. Signs are counted likewise. A percentage is null where the mean size is within the margin. Agreement between methods doesn't show that they're right.", "quantities": [{"quantity": "the harmonic wavenumber of the highest local vibrational mode of the defect's light atoms and their neighbours, in cm⁻¹", "methods_and_checks": ["Plane-wave PAW DFT in VASP, by finite displacements, in cells of 64 to 224 sites. Each method relaxes the defect itself, on one fixed lattice. A mode counts as local only outside the host's phonon bands, so a defect with none may still vibrate faster than one whose mode lies in a gap between them. Another method's value is for the mode that is highest in r²SCAN, though it may not be that method's own highest. It's r²SCAN's value times their ratio, which may be from a smaller cell or fewer k-points. A small v is a vacancy. For modes of H, r²SCAN passed a check against 43 measured lines, mostly stretches, in Si, Ge, III–V and II–VI compounds and oxides. Taking the anharmonic fundamental where one is given, it was 3.3% off on average and 12% at worst, and its changes between defects in one host were 15% off, with the right sign in all 61 that were over 3%. Ten of those stretches have only a harmonic value, which was 5% too high on average. With the same anharmonic shifts, HSE06 was about 4% off (mostly too high), PBEsol 6% (mostly too low) and RPBE 3%."], "members": [{"member": "-1", "note": "In r²SCAN it lies 82% above the host's phonon bands. The light atom with the largest share is H (97%), which is nearest to Si at 1.48 Å.", "r²SCAN": 2234.0, "HSE06": 2235.0, "PBEsol": 2124.0, "RPBE": 2187.0}, {"member": "+1", "note": "In r²SCAN it lies 98% above the host's phonon bands. The light atom with the largest share is H (97%), which is nearest to S at 1.36 Å.", "r²SCAN": 2429.0, "HSE06": 2478.0, "PBEsol": 2168.0, "RPBE": 2370.0}], "agreement": {"margin": 10.0, "all methods": {"on_each_member's_sign": {"agree": 2, "disagree": 0}, "on_each_pair's_order": {"agree": 1, "disagree": 0}}, "HSE06 against r²SCAN": {"on_each_member's_sign": {"agree": 2, "disagree": 0}, "on_each_pair's_order": {"agree": 1, "disagree": 0}, "mean_difference": 25.0, "mean_absolute_difference_as_percent_of_the_mean_size": 1.1, "mean_absolute_difference_in_changes_between_members_as_percent_of_their_mean_size": 24.6}, "PBEsol against r²SCAN": {"on_each_member's_sign": {"agree": 2, "disagree": 0}, "on_each_pair's_order": {"agree": 1, "disagree": 0}, "mean_difference": -186.0, "mean_absolute_difference_as_percent_of_the_mean_size": 8.0, "mean_absolute_difference_in_changes_between_members_as_percent_of_their_mean_size": 77.4}, "RPBE against r²SCAN": {"on_each_member's_sign": {"agree": 2, "disagree": 0}, "on_each_pair's_order": {"agree": 1, "disagree": 0}, "mean_difference": -53.0, "mean_absolute_difference_as_percent_of_the_mean_size": 2.3, "mean_absolute_difference_in_changes_between_members_as_percent_of_their_mean_size": 6.2}}}]}